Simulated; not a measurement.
{"material": "P4₂/ncm AuI(001) on P4₂/mcm AgTaF₆(001)", "family": "junctions of semiconductors and insulators", "design": {"substrate": "AgTaF6", "film": "AuI", "fit": 1}, "method": "One abrupt interface between two stoichiometric slabs in vacuum, at 0 K, with the film strained to the substrate. Indices are on the axes of each space group's standard setting. Each crystal was relaxed beforehand in r²SCAN+rVV10 in VASP. The learned potential PET-MAD ranked its faces and endings, and with D3 chose the arrangement, and but for magnetic metals and some other magnets set the film's thinning and inner displacements and each slab's far face, which DFT holds as they are. r²SCAN+rVV10 in our DFT code (PAW, 480 eV, dipole correction) relaxed up to 6 Å on each side of the interface, and the same atoms of each slab alone, for up to three pairs of endings. The values are those of the pair with the highest work of separation less the cost of its two cuts, which is the potential's less what the bare slabs gain in DFT. Band edges are those of the unstrained bulk crystals in HSE06, plus any spin–orbit shift from r²SCAN in VASP, lined up by the atoms' potentials in each slab's middle, and followed to the interface along any field there.", "check_against_measurements": {"summary": "The valence offsets were compared with published measurements on 103 pairs, whatever face was measured, and the conduction offsets on 40, many of them derived from measured gaps. They were 0.91 and 0.93 eV off (root mean square). Half of the valence offsets were within 0.38 eV, but 19 missed by over 1 eV, and the worst by 3.9 eV. Sorted afterwards, those with a face that is said to be made neutral by a partly filled plane, or with a warning of a field, did no better than predicting no change, and those with a gap of over 6 eV were about 1.2 eV off. The work and the dipole are unchecked. About a fifth of the library was added after this comparison: most of its magnets, ordered alloys and semimetals, every crystal of over 24 atoms, and those with Pr, Nd or a noble gas.", "properties": {"valence offset": {"bar": "missed, with a mean error in a change of 0.92 eV, against a bar of 0.35 and 1.76 for predicting no change", "least_change_taken_as_resolved": "0.95 eV"}, "conduction offset": {"bar": "missed, with a mean error in a change of 0.70 eV, against a bar of 0.35 and 1.42 for predicting no change", "least_change_taken_as_resolved": "0.95 eV"}}}, "warnings": ["Nothing tests how far the two crystals would react in time, or whether this interface could be grown. Other faces, endings or oxygen contents can give very different values."], "caution": "Some of these results are doubtful; see the notes after them.", "substrate": {"formula": "AgTaF6", "space_group": "P4_2/mcm", "lattice_lengths_A": [4.951, 4.951, 9.277], "face": "(001)", "cells_in_the_ending": 2, "outer_planes_before_relaxing": "Ag, F₄ at 1.0 Å, Ta₂F₄ at 2.3 Å", "on_the_relaxed_bare_face": "each element's outermost atom lies at a depth of 0.0 Å for F, 0.3 Å for Ag and 1.5 Å for Ta", "hse06_gap_eV": 5.2, "r2scan_rvv10_gap_without_spin_orbit_coupling_eV": 3.81, "spin_orbit_coupling_included": true, "bare_ionisation_energy_eV": 8.26, "bare_electron_affinity_eV": 3.06}, "film": {"formula": "AuI", "space_group": "P4_2/ncm", "lattice_lengths_A": [4.278, 4.278, 13.999], "face": "(001)", "cells_in_the_ending": 1, "outer_planes_before_relaxing": "I, Au₂ at 2.1 Å", "on_the_relaxed_bare_face": "each element's outermost atom lies at a depth of 0.0 Å for I and 2.1 Å for Au", "note": "The lattice lengths are the unstrained crystal's, and the bare levels the strained film's.", "hse06_gap_eV": 2.1, "r2scan_rvv10_gap_without_spin_orbit_coupling_eV": 1.67, "spin_orbit_coupling_included": true, "bare_ionisation_energy_eV": 5.11, "bare_electron_affinity_eV": 3.0}, "fit": "5 cells of AuI(001) on 4 of AgTaF₆(001), with [2-10] along [100], in 98.0 Å² and 188 atoms; the film is strained by +3.5% and +3.5% in the plane and −3.4% along its normal", "values": {"valence_offset_eV": 1.82, "conduction_offset_eV": -1.27, "work_of_separation_J_per_m2": 0.36, "shortest_distance_across_A": 2.84, "interface_dipole_eV": -1.33, "alignment": "straddling (type I), with the lower conduction edge in AuI and the higher valence edge in AuI"}, "standard_errors": {}, "definitions": {"valence_offset_eV": "The film's valence edge less the substrate's.", "conduction_offset_eV": "The film's conduction edge less the substrate's.", "work_of_separation_J_per_m2": "The energy to part the interface into two relaxed slabs, with the film still strained.", "shortest_distance_across_A": "The shortest distance between an atom of the substrate and one of the film.", "interface_dipole_eV": "How far joining raises the film's levels against the substrate's, from where a common vacuum level puts them."}, "search": ["the learned potential PET-MAD, with D3's dispersion, relaxed 32 placings, and has a work of separation of 0.34 J/m² for this one", "AgTaF₆(001) is made neutral by a partly filled outer plane, and ends, before relaxing and in 2 cells of its face, in Ag, F₄ at 1.0 Å, Ta₂F₄ at 2.3 Å", "AuI ends, before relaxing and in one cell of its face, in I, Au₂ at 2.1 Å"], "other_endings": [], "bonding": "shortest distance across 2.84 Å (I–Ag, the film's atom first); contacts within 1.17 times their covalent radii and 0.7 Å of both atoms' shortest: I–Ag 4.1 per nm² at 2.84–3.18 Å", "structure": {"cell_A": [[9.902, 0.0, 0.0], [0.0, 9.902, 0.0], [0.0, 0.0, 50.4]], "symbols": "Ag F F F F Ta F F Ta F F F F F F Ag Ag F F F F Ta F F Ta F F F F F F Ag Ag F F F F Ta F F Ta F F F F F F Ag Ag F F F F Ta F F Ta F F F F F F Ag Ag F F F F Ta F F Ta F F F F F F Ag Ag F F F F Ta F F Ta F F F F F F Ag Ag F F F F Ta F F Ta F F F F F F Ag Ag F F F F Ta F F Ta F F F F F F Ag I Au Au I I Au Au I I Au Au I I Au Au I I Au Au I I Au Au I I Au Au I I Au Au I I Au Au I I Au Au I I Au Au I I Au Au I I Au Au I I Au Au I I Au Au I", "substrate_atoms": 128, "positions_from_the_learned_potential_A": [[9.89, 9.87, 6.63], [3.44, 8.21, 6.59], [1.56, 6.42, 6.69], [3.38, 3.41, 6.69], [1.52, 1.6, 6.62], [2.57, 7.23, 8.03], [1.3, 8.68, 8.19], [3.93, 5.93, 8.1], [2.38, 2.61, 8.05], [1.01, 3.9, 8.12], [3.67, 1.17, 8.21], [1.63, 6.36, 9.42], [3.62, 8.28, 9.26], [1.35, 1.55, 9.29], [3.32, 3.49, 9.42], [9.87, 9.88, 10.43], [9.89, 4.94, 10.41], [1.52, 8.39, 11.4], [3.44, 6.47, 11.4], [1.52, 3.44, 11.4], [3.44, 1.52, 11.4], [2.48, 7.43, 12.74], [3.83, 8.78, 12.74], [1.12, 6.07, 12.74], [2.48, 2.48, 12.74], [3.83, 3.83, 12.74], [1.12, 1.12, 12.74], [3.44, 6.47, 14.08], [1.52, 8.39, 14.08], [3.44, 1.52, 14.08], [1.52, 3.44, 14.08], [0.0, 0.0, 15.06], [0.0, 4.95, 15.06], [3.44, 8.39, 16.04], [1.52, 6.47, 16.04], [3.44, 3.44, 16.04], [1.52, 1.52, 16.04], [2.48, 7.43, 17.38], [1.12, 8.78, 17.38], [3.83, 6.07, 17.38], [2.48, 2.48, 17.38], [1.12, 3.83, 17.38], [3.83, 1.12, 17.38], [1.54, 6.41, 18.68], [3.4, 8.35, 18.77], [1.59, 1.53, 18.77], [3.45, 3.46, 18.69], [9.79, 0.09, 19.68], [9.75, 5.11, 19.74], [1.02, 8.04, 20.75], [3.14, 6.38, 20.97], [1.47, 3.76, 20.86], [3.6, 2.12, 20.96], [2.26, 7.63, 22.13], [3.41, 9.02, 21.56], [1.1, 6.17, 22.69], [2.23, 2.59, 22.18], [3.34, 4.05, 22.81], [1.14, 1.17, 21.56], [3.49, 7.12, 23.51], [1.36, 8.75, 23.34], [2.98, 1.47, 23.49], [0.89, 3.15, 23.43], [9.48, 5.09, 24.31], [4.94, 9.87, 6.63], [8.39, 8.21, 6.59], [6.51, 6.42, 6.69], [8.33, 3.41, 6.69], [6.47, 1.6, 6.62], [7.52, 7.23, 8.03], [6.25, 8.68, 8.19], [8.88, 5.93, 8.1], [7.33, 2.61, 8.05], [5.96, 3.9, 8.12], [8.62, 1.17, 8.21], [6.58, 6.36, 9.42], [8.57, 8.28, 9.26], [6.3, 1.55, 9.29], [8.27, 3.49, 9.42], [4.92, 9.88, 10.43], [4.94, 4.94, 10.41], [6.47, 8.39, 11.4], [8.39, 6.47, 11.4], [6.47, 3.44, 11.4], [8.39, 1.52, 11.4], [7.43, 7.43, 12.74], [8.78, 8.78, 12.74], [6.07, 6.07, 12.74], [7.43, 2.48, 12.74], [8.78, 3.83, 12.74], [6.07, 1.12, 12.74], [8.39, 6.47, 14.08], [6.47, 8.39, 14.08], [8.39, 1.52, 14.08], [6.47, 3.44, 14.08], [4.95, 0.0, 15.06], [4.95, 4.95, 15.06], [8.39, 8.39, 16.04], [6.47, 6.47, 16.04], [8.39, 3.44, 16.04], [6.47, 1.52, 16.04], [7.43, 7.43, 17.38], [6.07, 8.78, 17.38], [8.78, 6.07, 17.38], [7.43, 2.48, 17.38], [6.07, 3.83, 17.38], [8.78, 1.12, 17.38], [6.5, 6.41, 18.69], [8.37, 8.35, 18.75], [6.51, 1.51, 18.74], [8.39, 3.46, 18.68], [4.67, 0.28, 19.71], [4.76, 5.18, 19.75], [6.1, 8.28, 20.57], [8.24, 6.52, 20.85], [6.3, 3.6, 20.71], [8.49, 1.91, 20.76], [7.18, 7.65, 21.99], [8.43, 9.04, 21.72], [5.96, 6.16, 22.15], [7.23, 2.55, 22.02], [8.39, 4.07, 22.3], [6.05, 1.12, 21.68], [8.19, 6.92, 23.48], [6.19, 8.63, 23.25], [8.09, 1.57, 23.38], [6.08, 3.3, 23.39], [4.94, 5.22, 24.25], [3.21, 8.12, 43.81], [1.73, 8.6, 41.7], [0.73, 5.65, 41.7], [0.24, 9.11, 39.6], [3.21, 8.11, 37.01], [9.64, 7.62, 34.93], [2.72, 6.64, 34.92], [0.24, 9.1, 32.84], [3.19, 8.13, 30.22], [1.66, 8.63, 28.14], [0.83, 5.65, 28.12], [0.12, 9.11, 26.07], [5.19, 4.16, 43.81], [3.71, 4.64, 41.7], [2.71, 1.69, 41.7], [2.22, 5.15, 39.6], [5.19, 4.15, 37.01], [1.72, 3.66, 34.93], [4.7, 2.68, 34.92], [2.22, 5.14, 32.84], [5.16, 4.13, 30.19], [3.57, 4.62, 28.15], [2.73, 1.66, 28.16], [2.22, 5.14, 25.91], [9.15, 6.14, 43.81], [7.67, 6.62, 41.7], [6.67, 3.67, 41.7], [6.18, 7.13, 39.6], [9.15, 6.13, 37.01], [5.68, 5.64, 34.93], [8.66, 4.66, 34.92], [6.18, 7.12, 32.84], [9.16, 6.14, 30.17], [7.57, 6.57, 28.13], [6.76, 3.69, 28.15], [6.11, 7.13, 25.99], [1.23, 2.18, 43.81], [9.65, 2.66, 41.7], [8.65, 9.61, 41.7], [8.16, 3.17, 39.6], [1.23, 2.17, 37.01], [7.66, 1.68, 34.93], [0.74, 0.7, 34.92], [8.16, 3.16, 32.84], [1.23, 2.16, 30.26], [9.66, 2.74, 28.17], [8.6, 9.56, 28.2], [8.22, 3.17, 26.01], [7.17, 0.2, 43.81], [5.69, 0.68, 41.7], [4.69, 7.63, 41.7], [4.2, 1.19, 39.6], [7.17, 0.19, 37.01], [3.7, 9.6, 34.93], [6.68, 8.62, 34.92], [4.2, 1.18, 32.84], [7.2, 0.17, 30.36], [5.78, 0.71, 28.23], [4.66, 7.51, 28.15], [4.31, 1.18, 26.14]], "relaxed_positions_A": [[9.89, 9.87, 6.63], [3.44, 8.21, 6.59], [1.56, 6.42, 6.69], [3.38, 3.41, 6.69], [1.52, 1.6, 6.62], [2.57, 7.23, 8.03], [1.3, 8.68, 8.19], [3.93, 5.93, 8.1], [2.38, 2.61, 8.05], [1.01, 3.9, 8.12], [3.67, 1.17, 8.21], [1.63, 6.36, 9.42], [3.62, 8.28, 9.26], [1.35, 1.55, 9.29], [3.32, 3.49, 9.42], [9.87, 9.88, 10.43], [9.89, 4.94, 10.41], [1.52, 8.39, 11.4], [3.44, 6.47, 11.4], [1.52, 3.44, 11.4], [3.44, 1.52, 11.4], [2.48, 7.43, 12.74], [3.83, 8.78, 12.74], [1.12, 6.07, 12.74], [2.48, 2.48, 12.74], [3.83, 3.83, 12.74], [1.12, 1.12, 12.74], [3.44, 6.47, 14.08], [1.52, 8.39, 14.08], [3.44, 1.52, 14.08], [1.52, 3.44, 14.08], [0.0, 0.0, 15.06], [0.0, 4.95, 15.06], [3.44, 8.39, 16.04], [1.52, 6.47, 16.04], [3.44, 3.44, 16.04], [1.52, 1.52, 16.04], [2.48, 7.43, 17.38], [1.12, 8.78, 17.38], [3.83, 6.07, 17.38], [2.48, 2.48, 17.38], [1.12, 3.83, 17.38], [3.83, 1.12, 17.38], [1.54, 6.41, 18.68], [3.4, 8.35, 18.77], [1.59, 1.53, 18.77], [3.45, 3.46, 18.68], [9.8, 0.09, 19.68], [9.76, 5.1, 19.72], [1.03, 8.05, 20.74], [3.16, 6.38, 20.97], [1.46, 3.76, 20.87], [3.61, 2.12, 20.95], [2.27, 7.62, 22.13], [3.41, 9.02, 21.57], [1.1, 6.18, 22.69], [2.23, 2.58, 22.18], [3.34, 4.04, 22.81], [1.15, 1.16, 21.56], [3.5, 7.11, 23.51], [1.38, 8.75, 23.34], [2.98, 1.46, 23.49], [0.89, 3.14, 23.43], [9.5, 5.09, 24.32], [4.94, 9.87, 6.63], [8.39, 8.21, 6.59], [6.51, 6.42, 6.69], [8.33, 3.41, 6.69], [6.47, 1.6, 6.62], [7.52, 7.23, 8.03], [6.25, 8.68, 8.19], [8.88, 5.93, 8.1], [7.33, 2.61, 8.05], [5.96, 3.9, 8.12], [8.62, 1.17, 8.21], [6.58, 6.36, 9.42], [8.57, 8.28, 9.26], [6.3, 1.55, 9.29], [8.27, 3.49, 9.42], [4.92, 9.88, 10.43], [4.94, 4.94, 10.41], [6.47, 8.39, 11.4], [8.39, 6.47, 11.4], [6.47, 3.44, 11.4], [8.39, 1.52, 11.4], [7.43, 7.43, 12.74], [8.78, 8.78, 12.74], [6.07, 6.07, 12.74], [7.43, 2.48, 12.74], [8.78, 3.83, 12.74], [6.07, 1.12, 12.74], [8.39, 6.47, 14.08], [6.47, 8.39, 14.08], [8.39, 1.52, 14.08], [6.47, 3.44, 14.08], [4.95, 0.0, 15.06], [4.95, 4.95, 15.06], [8.39, 8.39, 16.04], [6.47, 6.47, 16.04], [8.39, 3.44, 16.04], [6.47, 1.52, 16.04], [7.43, 7.43, 17.38], [6.07, 8.78, 17.38], [8.78, 6.07, 17.38], [7.43, 2.48, 17.38], [6.07, 3.83, 17.38], [8.78, 1.12, 17.38], [6.49, 6.41, 18.69], [8.36, 8.36, 18.75], [6.51, 1.51, 18.75], [8.39, 3.47, 18.68], [4.69, 0.26, 19.7], [4.77, 5.15, 19.73], [6.11, 8.27, 20.57], [8.25, 6.52, 20.85], [6.31, 3.59, 20.71], [8.49, 1.91, 20.76], [7.19, 7.64, 21.98], [8.43, 9.04, 21.72], [5.97, 6.15, 22.17], [7.24, 2.54, 22.02], [8.38, 4.07, 22.32], [6.06, 1.11, 21.67], [8.2, 6.92, 23.48], [6.21, 8.62, 23.25], [8.1, 1.57, 23.38], [6.07, 3.28, 23.39], [4.94, 5.2, 24.26], [3.21, 8.11, 43.77], [1.73, 8.59, 41.66], [0.73, 5.64, 41.66], [0.24, 9.1, 39.57], [3.21, 8.1, 36.97], [9.65, 7.61, 34.89], [2.72, 6.63, 34.88], [0.24, 9.1, 32.8], [3.19, 8.12, 30.19], [1.67, 8.64, 28.12], [0.85, 5.66, 28.1], [0.14, 9.11, 26.06], [5.19, 4.15, 43.77], [3.71, 4.63, 41.66], [2.71, 1.68, 41.66], [2.22, 5.14, 39.57], [5.19, 4.14, 36.97], [1.72, 3.65, 34.89], [4.7, 2.67, 34.88], [2.22, 5.13, 32.8], [5.16, 4.15, 30.14], [3.56, 4.61, 28.13], [2.73, 1.65, 28.14], [2.22, 5.14, 25.89], [9.16, 6.13, 43.77], [7.67, 6.61, 41.66], [6.67, 3.66, 41.66], [6.18, 7.12, 39.57], [9.15, 6.12, 36.97], [5.69, 5.63, 34.89], [8.66, 4.65, 34.88], [6.18, 7.11, 32.8], [9.16, 6.13, 30.12], [7.57, 6.58, 28.1], [6.76, 3.7, 28.13], [6.1, 7.14, 25.99], [1.23, 2.17, 43.77], [9.65, 2.65, 41.66], [8.65, 9.6, 41.66], [8.16, 3.16, 39.57], [1.23, 2.16, 36.97], [7.67, 1.67, 34.89], [0.74, 0.69, 34.88], [8.16, 3.15, 32.8], [1.23, 2.16, 30.22], [9.66, 2.73, 28.14], [8.61, 9.57, 28.18], [8.22, 3.16, 26.01], [7.18, 0.19, 43.77], [5.69, 0.67, 41.66], [4.69, 7.62, 41.66], [4.2, 1.18, 39.57], [7.17, 0.18, 36.97], [3.7, 9.59, 34.89], [6.68, 8.61, 34.88], [4.2, 1.17, 32.8], [7.2, 0.17, 30.32], [5.77, 0.7, 28.2], [4.65, 7.53, 28.12], [4.31, 1.18, 26.12]], "largest_force_eV_per_A": 0.029}, "notes_on_the_results": {"warnings": ["AgTaF₆'s bare levels, and so the dipole, are those of its partly filled plane, and may be far from a real surface's. So may the line-up, where the crystals hardly bond.", "Alone, the slab of AgTaF₆ has rearranged, moving an atom of F by 1.3 Å. Its bare levels are that slab's, and the work is measured against it."]}, "run_times": ["structure search with the learned potential PET-MAD and D3 (188 atoms): 559 s on 16 vCPUs (AMD EPYC).", "r²SCAN+rVV10 potentials and edges of a bulk crystal in our DFT code, 2 runs (8 to 16 atoms): 5 to 7 s each on 16 vCPUs (AMD EPYC).", "HSE06 band edges of a bulk crystal in our DFT code, 2 runs (8 to 16 atoms): 9 to 18 s each on 16 vCPUs (AMD EPYC).", "r²SCAN+rVV10 relaxation of a slab in our DFT code, 3 runs (60 to 188 atoms): 93 to 340 s each on 16 vCPUs (AMD EPYC, Intel Xeon).", "r²SCAN+rVV10 single point of a slab in our DFT code, 3 runs (60 to 188 atoms): 46 to 203 s each on 16 vCPUs (AMD EPYC, Intel Xeon)."]}